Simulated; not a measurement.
{"series": "Thermal ALD from Ir(acac)3 and N2H4", "what_changes": "the film or its face", "about": "These values are gathered from the members' own records, and the series may have further members that aren't given here. A pair of members is compared in the methods that have both. The methods disagree on it if two put it in opposite orders, each by more than any stated margin, and it's otherwise too close to tell if one is within that margin. Signs are counted likewise. A percentage is null where the mean size is within the margin. Agreement between methods doesn't show that they're right.", "quantities": [{"quantity": "the lowest temperature at which the film grows, limited or not, in K", "methods_and_checks": ["Our own mean-field simulations of thermal ALD on one face of the film, every 25 °C from 50 to 650 °C, with rate constants from plane-wave DFT: rev-vdW-DF2's structures and vibrations, and each functional's single points. Doses are 10 Pa of the precursor for 2 s and 100 Pa of each co-reactant for 10 s. optB88-vdW is close kin to rev-vdW-DF2, and RPBE has no dispersion, which can give a molecule a false barrier to landing. The model has only the film's own surface and buries free carbon only where a quantity says so, so it can miss the decomposition that ends a real window. It assumes that by-products never return, so that an uphill cycle can run, that a dose of Si or B limits itself, and that just one layer of a compound film can react in a cycle, and mixes freely. It also assumes that H and a co-reactant's own species don't crowd the precursor's, though in DFT's layers they do. Many windows rest on that, so a note gives rev-vdW-DF2's value with shared crowding where it differs. Each cycle has its own list of steps, whose choice can change a carbon-bearing precursor's growth hundreds of times, and decide whether there is any. A full layer can jam, since a step's products need their whole size in it, which can give a false lack of growth. Growth can be very sensitive to those sizes: making one residue 7% smaller cut one cycle's a hundredfold, and giving fragments that differ only in H their own sizes, in place of one, moved some onsets by over 200 K, in several functionals alike. Growth counts as the film's where it's near its composition, the precursor doesn't go on depositing with its residues, and no one foreign solid stays favoured, with over one atom a nm² of its foreign elements on the face, through all the doses (in unlimited growth, the precursor's) of the last cycle, or of most of the last ones where they swing. One usually is after some dose, so a real film may be impure. Growth doesn't count as self-limited where a longer dose of the precursor, or of a co-reactant with Al or Zn, was found to raise the deposit steeply, to several layers. All four functionals put every checked deposition from a halide, a carbonyl or RuO4 too far uphill, by about half of its enthalpy's mean size, so a lack of growth, or etching, may be false even where they agree. This model missed our pass mark against published processes (70% of each outcome right, and temperatures within 50 K, better than guessing their median and 75% in order). So did an earlier version, whose cases guided its changes. It ran at its own doses, on flat faces, and is fitted to no case, but wasn't built blind to any. Growth counted, self-limited or not, at any temperature that the paper tried, unless one foreign solid stayed favoured. The figures are rev-vdW-DF2's. Its new cases are too few for a pass. Of 6 processes that grew the metal, it grew it in 3, but all of those are just old cases with one more dose. In 6 that grew an oxide or a nitride, it grew no metal, but nothing else either. For 7 precursors, its temperatures of decomposition were a mean 219 K from the published ones (42% of the absolute temperature; +162 K with its sign), or 120 K (23%; +40 K) if their carbon can become graphite, against 85 K for guessing their median. Many of the published ones are only upper bounds, and one is disputed. On the old cases, which are no test of the changes, it grew the metal in 19 of the 24 that did (RPBE in 4, and rev-vdW-DF2 in 2 if every adsorbate crowds every other), and wrongly in 3 of the 11 that didn't. It was off by 78 K (16%; +58 K) in 18 lowest reported temperatures of growth, against 47 K for guessing, and by 267 K (50%; +255 K) in 8 of decomposition, or 126 K (24%; +37 K) with graphite, against 86 K. Temperatures outside 50 to 650 °C count as those ends, and without graphite 9 of the 15 precursors didn't decompose below 650 °C. Most of the processes that grew the metal burn the ligands of Ru, Rh or Ir, and none confirms the model's growth from a chloride, or of a silicide or an aluminide. The model also missed our pass mark on published processes for Co, Cu, Ni, Pt, W and four nitrides, with no silicide or aluminide among them. They were listed beforehand, but the model was then changed after runs on closely related cycles, and a few weren't calculated. In rev-vdW-DF2 it grew the metal in 13 of 15 that did (7 if every adsorbate crowds every other, and 4 in RPBE), though two of those were only a Cu precursor's own decomposition. The count stayed at 13 until more of nitrogen's steps were added, which made it 14, but that came after these results had been seen, so the gain is no test. It grew the metal in just 2 of 12 more that had been set aside as poorer tests. It grew a conducting nitride in 2 of 10 that did, and only from 450 °C. Of 28 that gave an oxide, another nitride or nothing, it wrongly grew the conductor in 11 (4 with that crowding), and nothing in 14. With O₂ or O₃ as the only co-reactant, all 12 processes of Co, Cu, Ni and W really gave oxides, but it gave the metal in 7. It was off by a mean 122 K (23% of the absolute temperature; +89 K with its sign) in 11 lowest reported temperatures of growth, most of all on the nitrides, against 79 K for guessing their median. In 11 temperatures of decomposition, many only bounds and none on Cu or Ni, it was off by 264 K (51%; +264 K), or 135 K (26%; +84 K) with graphite, against 66 K. Those figures count as 650 °C the 2 that didn't grow below that, and the 7 that didn't decompose (1 with graphite)."], "members": [{"member": "Ir(100)", "note": "None up to 923 K in RPBE. With shared crowding, 673 K. The cycles already deposit from 573 K in optB88-vdW (solid C), and only the favouring of that solid keeps this from counting. How much of it would form wasn't calculated. At 375 °C rev-vdW-DF2 favours solid C after Ir(acac)3, by 0.36 eV an atom. The model keeps such atoms on top, for another dose to remove, so a real film may be less pure, or that solid. The precursor's carbon has no sink in the model's main runs, so any that stays shuts the face, and limits the growth by assumption. A lack of deposition by the precursor alone, or a window's upper end, is therefore no sign that it's stable. In the other limit, if its carbon can also become graphite with no barrier, which may be too easy, the precursor alone first goes on depositing at 250 °C in rev-vdW-DF2. Only bare C atoms and chains become graphite, so any other fragments can jam the face, and delay that by over 100 K. Near or below the simulated amounts of C*, DFT's layers rebuild the face or react, so their saturation is unsure, and a real face may go on reacting.", "rev-vdW-DF2": 623.0, "r²SCAN+rVV10": 648.0, "optB88-vdW": 598.0}, {"member": "Ir(111)", "note": "None up to 923 K in RPBE. With shared crowding, 698 K. The cycles already deposit from 523 K in rev-vdW-DF2 (solid C), 523 K in r²SCAN+rVV10 (solid C) and 523 K in optB88-vdW (solid C), and only the favouring of that solid keeps this from counting. How much of it would form wasn't calculated. At 350 °C rev-vdW-DF2 favours solid C after Ir(acac)3, by 0.85 eV an atom. The model keeps such atoms on top, for another dose to remove, so a real film may be less pure, or that solid. The precursor's carbon has no sink in the model's main runs, so any that stays shuts the face, and limits the growth by assumption. A lack of deposition by the precursor alone, or a window's upper end, is therefore no sign that it's stable. In the other limit, if its carbon can also become graphite with no barrier, which may be too easy, the precursor alone first goes on depositing at 225 °C in rev-vdW-DF2. Only bare C atoms and chains become graphite, so any other fragments can jam the face, and delay that by over 100 K. At 225 °C in optB88-vdW the cycles don't settle, but swing, and their mean is given. Such swings need the model's uniform layer, and may not be real. Near or below the simulated amounts of NH*, DFT's layers rebuild the face or react, so their saturation is unsure, and a real face may go on reacting.", "rev-vdW-DF2": 573.0, "r²SCAN+rVV10": 623.0, "optB88-vdW": 598.0}, {"member": "Ir(211)", "note": "None up to 923 K in RPBE. With shared crowding, 498 K. The cycles already deposit from 573 K in rev-vdW-DF2 (solid C), 548 K in r²SCAN+rVV10 (solid C) and 523 K in optB88-vdW (solid C), and only the favouring of that solid keeps this from counting. How much of it would form wasn't calculated. At 375 °C rev-vdW-DF2 favours solid C after Ir(acac)3, by 0.63 eV an atom. The model keeps such atoms on top, for another dose to remove, so a real film may be less pure, or that solid. In the model all sites are alike, and each fragment and top has the best place that was found, so on this face every site can act as the step's edge, and the terraces have no paths of their own. The precursor's carbon has no sink in the model's main runs, so any that stays shuts the face, and limits the growth by assumption. A lack of deposition by the precursor alone, or a window's upper end, is therefore no sign that it's stable. In the other limit, if its carbon can also become graphite with no barrier, which may be too easy, the precursor alone first goes on depositing at 250 °C in rev-vdW-DF2. Only bare C atoms and chains become graphite, so any other fragments can jam the face, and delay that by over 100 K.", "rev-vdW-DF2": 598.0, "r²SCAN+rVV10": 648.0, "optB88-vdW": 598.0}], "agreement": {"margin": 25.0, "all methods": {"on_each_member's_sign": {"agree": 3, "disagree": 0}, "on_each_pair's_order": {"agree": 0, "disagree": 0, "too_close_to_tell": 3}}, "r²SCAN+rVV10 against rev-vdW-DF2": {"on_each_member's_sign": {"agree": 3, "disagree": 0}, "on_each_pair's_order": {"agree": 0, "disagree": 0, "too_close_to_tell": 3}, "mean_difference": 41.7, "mean_absolute_difference_as_percent_of_the_mean_size": 7.0, "mean_absolute_difference_in_changes_between_members_as_percent_of_their_mean_size": 50.0}, "optB88-vdW against rev-vdW-DF2": {"on_each_member's_sign": {"agree": 3, "disagree": 0}, "on_each_pair's_order": {"agree": 0, "disagree": 0, "too_close_to_tell": 3}, "mean_difference": 0.0, "mean_absolute_difference_as_percent_of_the_mean_size": 2.8, "mean_absolute_difference_in_changes_between_members_as_percent_of_their_mean_size": 100.0}}}, {"quantity": "the lowest temperature at which one dose of the precursor by itself leaves a C atom a nm² in broken ligands, in K", "methods_and_checks": ["Our own mean-field simulations of thermal ALD on one face of the film, every 25 °C from 50 to 650 °C, with rate constants from plane-wave DFT: rev-vdW-DF2's structures and vibrations, and each functional's single points. Doses are 10 Pa of the precursor for 2 s and 100 Pa of each co-reactant for 10 s. optB88-vdW is close kin to rev-vdW-DF2, and RPBE has no dispersion, which can give a molecule a false barrier to landing. The model has only the film's own surface and buries free carbon only where a quantity says so, so it can miss the decomposition that ends a real window. It assumes that by-products never return, so that an uphill cycle can run, that a dose of Si or B limits itself, and that just one layer of a compound film can react in a cycle, and mixes freely. It also assumes that H and a co-reactant's own species don't crowd the precursor's, though in DFT's layers they do. Many windows rest on that, so a note gives rev-vdW-DF2's value with shared crowding where it differs. Each cycle has its own list of steps, whose choice can change a carbon-bearing precursor's growth hundreds of times, and decide whether there is any. A full layer can jam, since a step's products need their whole size in it, which can give a false lack of growth. Growth can be very sensitive to those sizes: making one residue 7% smaller cut one cycle's a hundredfold, and giving fragments that differ only in H their own sizes, in place of one, moved some onsets by over 200 K, in several functionals alike. Growth counts as the film's where it's near its composition, the precursor doesn't go on depositing with its residues, and no one foreign solid stays favoured, with over one atom a nm² of its foreign elements on the face, through all the doses (in unlimited growth, the precursor's) of the last cycle, or of most of the last ones where they swing. One usually is after some dose, so a real film may be impure. Growth doesn't count as self-limited where a longer dose of the precursor, or of a co-reactant with Al or Zn, was found to raise the deposit steeply, to several layers. All four functionals put every checked deposition from a halide, a carbonyl or RuO4 too far uphill, by about half of its enthalpy's mean size, so a lack of growth, or etching, may be false even where they agree. This model missed our pass mark against published processes (70% of each outcome right, and temperatures within 50 K, better than guessing their median and 75% in order). So did an earlier version, whose cases guided its changes. It ran at its own doses, on flat faces, and is fitted to no case, but wasn't built blind to any. Growth counted, self-limited or not, at any temperature that the paper tried, unless one foreign solid stayed favoured. The figures are rev-vdW-DF2's. Its new cases are too few for a pass. Of 6 processes that grew the metal, it grew it in 3, but all of those are just old cases with one more dose. In 6 that grew an oxide or a nitride, it grew no metal, but nothing else either. For 7 precursors, its temperatures of decomposition were a mean 219 K from the published ones (42% of the absolute temperature; +162 K with its sign), or 120 K (23%; +40 K) if their carbon can become graphite, against 85 K for guessing their median. Many of the published ones are only upper bounds, and one is disputed. On the old cases, which are no test of the changes, it grew the metal in 19 of the 24 that did (RPBE in 4, and rev-vdW-DF2 in 2 if every adsorbate crowds every other), and wrongly in 3 of the 11 that didn't. It was off by 78 K (16%; +58 K) in 18 lowest reported temperatures of growth, against 47 K for guessing, and by 267 K (50%; +255 K) in 8 of decomposition, or 126 K (24%; +37 K) with graphite, against 86 K. Temperatures outside 50 to 650 °C count as those ends, and without graphite 9 of the 15 precursors didn't decompose below 650 °C. Most of the processes that grew the metal burn the ligands of Ru, Rh or Ir, and none confirms the model's growth from a chloride, or of a silicide or an aluminide. The model also missed our pass mark on published processes for Co, Cu, Ni, Pt, W and four nitrides, with no silicide or aluminide among them. They were listed beforehand, but the model was then changed after runs on closely related cycles, and a few weren't calculated. In rev-vdW-DF2 it grew the metal in 13 of 15 that did (7 if every adsorbate crowds every other, and 4 in RPBE), though two of those were only a Cu precursor's own decomposition. The count stayed at 13 until more of nitrogen's steps were added, which made it 14, but that came after these results had been seen, so the gain is no test. It grew the metal in just 2 of 12 more that had been set aside as poorer tests. It grew a conducting nitride in 2 of 10 that did, and only from 450 °C. Of 28 that gave an oxide, another nitride or nothing, it wrongly grew the conductor in 11 (4 with that crowding), and nothing in 14. With O₂ or O₃ as the only co-reactant, all 12 processes of Co, Cu, Ni and W really gave oxides, but it gave the metal in 7. It was off by a mean 122 K (23% of the absolute temperature; +89 K with its sign) in 11 lowest reported temperatures of growth, most of all on the nitrides, against 79 K for guessing their median. In 11 temperatures of decomposition, many only bounds and none on Cu or Ni, it was off by 264 K (51%; +264 K), or 135 K (26%; +84 K) with graphite, against 66 K. Those figures count as 650 °C the 2 that didn't grow below that, and the 7 that didn't decompose (1 with graphite)."], "members": [{"member": "Ir(100)", "note": "None up to 923 K in RPBE. Perhaps lower in rev-vdW-DF2, r²SCAN+rVV10 and optB88-vdW. The precursor's carbon has no sink in the model's main runs, so any that stays shuts the face, and limits the growth by assumption. A lack of deposition by the precursor alone, or a window's upper end, is therefore no sign that it's stable. In the other limit, if its carbon can also become graphite with no barrier, which may be too easy, the precursor alone first goes on depositing at 250 °C in rev-vdW-DF2. Only bare C atoms and chains become graphite, so any other fragments can jam the face, and delay that by over 100 K. Near or below the simulated amounts of C*, DFT's layers rebuild the face or react, so their saturation is unsure, and a real face may go on reacting.", "rev-vdW-DF2": 323.0, "r²SCAN+rVV10": 323.0, "optB88-vdW": 323.0}, {"member": "Ir(111)", "note": "None up to 923 K in RPBE. Perhaps lower in rev-vdW-DF2, r²SCAN+rVV10 and optB88-vdW. The precursor's carbon has no sink in the model's main runs, so any that stays shuts the face, and limits the growth by assumption. A lack of deposition by the precursor alone, or a window's upper end, is therefore no sign that it's stable. In the other limit, if its carbon can also become graphite with no barrier, which may be too easy, the precursor alone first goes on depositing at 225 °C in rev-vdW-DF2. Only bare C atoms and chains become graphite, so any other fragments can jam the face, and delay that by over 100 K.", "rev-vdW-DF2": 323.0, "r²SCAN+rVV10": 323.0, "optB88-vdW": 323.0}, {"member": "Ir(211)", "note": "None up to 923 K in RPBE. Perhaps lower in rev-vdW-DF2, r²SCAN+rVV10 and optB88-vdW. In the model all sites are alike, and each fragment and top has the best place that was found, so on this face every site can act as the step's edge, and the terraces have no paths of their own. The precursor's carbon has no sink in the model's main runs, so any that stays shuts the face, and limits the growth by assumption. A lack of deposition by the precursor alone, or a window's upper end, is therefore no sign that it's stable. In the other limit, if its carbon can also become graphite with no barrier, which may be too easy, the precursor alone first goes on depositing at 250 °C in rev-vdW-DF2. Only bare C atoms and chains become graphite, so any other fragments can jam the face, and delay that by over 100 K.", "rev-vdW-DF2": 323.0, "r²SCAN+rVV10": 323.0, "optB88-vdW": 323.0}], "agreement": {"margin": 25.0, "all methods": {"on_each_member's_sign": {"agree": 3, "disagree": 0}, "on_each_pair's_order": {"agree": 0, "disagree": 0, "too_close_to_tell": 3}}, "r²SCAN+rVV10 against rev-vdW-DF2": {"on_each_member's_sign": {"agree": 3, "disagree": 0}, "on_each_pair's_order": {"agree": 0, "disagree": 0, "too_close_to_tell": 3}, "mean_difference": 0.0, "mean_absolute_difference_as_percent_of_the_mean_size": 0.0, "mean_absolute_difference_in_changes_between_members_as_percent_of_their_mean_size": null}, "optB88-vdW against rev-vdW-DF2": {"on_each_member's_sign": {"agree": 3, "disagree": 0}, "on_each_pair's_order": {"agree": 0, "disagree": 0, "too_close_to_tell": 3}, "mean_difference": 0.0, "mean_absolute_difference_as_percent_of_the_mean_size": 0.0, "mean_absolute_difference_in_changes_between_members_as_percent_of_their_mean_size": null}}}, {"quantity": "the lowest temperature at which the precursor by itself goes on depositing if its carbon can also become graphite with no barrier, in K", "methods_and_checks": ["Our own mean-field simulations of thermal ALD on one face of the film, every 25 °C from 50 to 650 °C, with rate constants from plane-wave DFT: rev-vdW-DF2's structures and vibrations, and each functional's single points. Doses are 10 Pa of the precursor for 2 s and 100 Pa of each co-reactant for 10 s. optB88-vdW is close kin to rev-vdW-DF2, and RPBE has no dispersion, which can give a molecule a false barrier to landing. The model has only the film's own surface and buries free carbon only where a quantity says so, so it can miss the decomposition that ends a real window. It assumes that by-products never return, so that an uphill cycle can run, that a dose of Si or B limits itself, and that just one layer of a compound film can react in a cycle, and mixes freely. It also assumes that H and a co-reactant's own species don't crowd the precursor's, though in DFT's layers they do. Many windows rest on that, so a note gives rev-vdW-DF2's value with shared crowding where it differs. Each cycle has its own list of steps, whose choice can change a carbon-bearing precursor's growth hundreds of times, and decide whether there is any. A full layer can jam, since a step's products need their whole size in it, which can give a false lack of growth. Growth can be very sensitive to those sizes: making one residue 7% smaller cut one cycle's a hundredfold, and giving fragments that differ only in H their own sizes, in place of one, moved some onsets by over 200 K, in several functionals alike. Growth counts as the film's where it's near its composition, the precursor doesn't go on depositing with its residues, and no one foreign solid stays favoured, with over one atom a nm² of its foreign elements on the face, through all the doses (in unlimited growth, the precursor's) of the last cycle, or of most of the last ones where they swing. One usually is after some dose, so a real film may be impure. Growth doesn't count as self-limited where a longer dose of the precursor, or of a co-reactant with Al or Zn, was found to raise the deposit steeply, to several layers. All four functionals put every checked deposition from a halide, a carbonyl or RuO4 too far uphill, by about half of its enthalpy's mean size, so a lack of growth, or etching, may be false even where they agree. This model missed our pass mark against published processes (70% of each outcome right, and temperatures within 50 K, better than guessing their median and 75% in order). So did an earlier version, whose cases guided its changes. It ran at its own doses, on flat faces, and is fitted to no case, but wasn't built blind to any. Growth counted, self-limited or not, at any temperature that the paper tried, unless one foreign solid stayed favoured. The figures are rev-vdW-DF2's. Its new cases are too few for a pass. Of 6 processes that grew the metal, it grew it in 3, but all of those are just old cases with one more dose. In 6 that grew an oxide or a nitride, it grew no metal, but nothing else either. For 7 precursors, its temperatures of decomposition were a mean 219 K from the published ones (42% of the absolute temperature; +162 K with its sign), or 120 K (23%; +40 K) if their carbon can become graphite, against 85 K for guessing their median. Many of the published ones are only upper bounds, and one is disputed. On the old cases, which are no test of the changes, it grew the metal in 19 of the 24 that did (RPBE in 4, and rev-vdW-DF2 in 2 if every adsorbate crowds every other), and wrongly in 3 of the 11 that didn't. It was off by 78 K (16%; +58 K) in 18 lowest reported temperatures of growth, against 47 K for guessing, and by 267 K (50%; +255 K) in 8 of decomposition, or 126 K (24%; +37 K) with graphite, against 86 K. Temperatures outside 50 to 650 °C count as those ends, and without graphite 9 of the 15 precursors didn't decompose below 650 °C. Most of the processes that grew the metal burn the ligands of Ru, Rh or Ir, and none confirms the model's growth from a chloride, or of a silicide or an aluminide. The model also missed our pass mark on published processes for Co, Cu, Ni, Pt, W and four nitrides, with no silicide or aluminide among them. They were listed beforehand, but the model was then changed after runs on closely related cycles, and a few weren't calculated. In rev-vdW-DF2 it grew the metal in 13 of 15 that did (7 if every adsorbate crowds every other, and 4 in RPBE), though two of those were only a Cu precursor's own decomposition. The count stayed at 13 until more of nitrogen's steps were added, which made it 14, but that came after these results had been seen, so the gain is no test. It grew the metal in just 2 of 12 more that had been set aside as poorer tests. It grew a conducting nitride in 2 of 10 that did, and only from 450 °C. Of 28 that gave an oxide, another nitride or nothing, it wrongly grew the conductor in 11 (4 with that crowding), and nothing in 14. With O₂ or O₃ as the only co-reactant, all 12 processes of Co, Cu, Ni and W really gave oxides, but it gave the metal in 7. It was off by a mean 122 K (23% of the absolute temperature; +89 K with its sign) in 11 lowest reported temperatures of growth, most of all on the nitrides, against 79 K for guessing their median. In 11 temperatures of decomposition, many only bounds and none on Cu or Ni, it was off by 264 K (51%; +264 K), or 135 K (26%; +84 K) with graphite, against 66 K. Those figures count as 650 °C the 2 that didn't grow below that, and the 7 that didn't decompose (1 with graphite)."], "members": [{"member": "Ir(100)", "note": "No temperature can be given in RPBE. With shared crowding, 498 K. The precursor's carbon has no sink in the model's main runs, so any that stays shuts the face, and limits the growth by assumption. A lack of deposition by the precursor alone, or a window's upper end, is therefore no sign that it's stable. In the other limit, if its carbon can also become graphite with no barrier, which may be too easy, the precursor alone first goes on depositing at 250 °C in rev-vdW-DF2. Only bare C atoms and chains become graphite, so any other fragments can jam the face, and delay that by over 100 K. Near or below the simulated amounts of C*, DFT's layers rebuild the face or react, so their saturation is unsure, and a real face may go on reacting.", "rev-vdW-DF2": 523.0, "r²SCAN+rVV10": 548.0, "optB88-vdW": 523.0}, {"member": "Ir(111)", "note": "No temperature can be given in RPBE. The precursor's carbon has no sink in the model's main runs, so any that stays shuts the face, and limits the growth by assumption. A lack of deposition by the precursor alone, or a window's upper end, is therefore no sign that it's stable. In the other limit, if its carbon can also become graphite with no barrier, which may be too easy, the precursor alone first goes on depositing at 225 °C in rev-vdW-DF2. Only bare C atoms and chains become graphite, so any other fragments can jam the face, and delay that by over 100 K.", "rev-vdW-DF2": 498.0, "r²SCAN+rVV10": 548.0, "optB88-vdW": 498.0}, {"member": "Ir(211)", "note": "No temperature can be given in RPBE. In the model all sites are alike, and each fragment and top has the best place that was found, so on this face every site can act as the step's edge, and the terraces have no paths of their own. The precursor's carbon has no sink in the model's main runs, so any that stays shuts the face, and limits the growth by assumption. A lack of deposition by the precursor alone, or a window's upper end, is therefore no sign that it's stable. In the other limit, if its carbon can also become graphite with no barrier, which may be too easy, the precursor alone first goes on depositing at 250 °C in rev-vdW-DF2. Only bare C atoms and chains become graphite, so any other fragments can jam the face, and delay that by over 100 K.", "rev-vdW-DF2": 523.0, "r²SCAN+rVV10": 548.0, "optB88-vdW": 498.0}], "agreement": {"margin": 25.0, "all methods": {"on_each_member's_sign": {"agree": 3, "disagree": 0}, "on_each_pair's_order": {"agree": 0, "disagree": 0, "too_close_to_tell": 3}}, "r²SCAN+rVV10 against rev-vdW-DF2": {"on_each_member's_sign": {"agree": 3, "disagree": 0}, "on_each_pair's_order": {"agree": 0, "disagree": 0, "too_close_to_tell": 3}, "mean_difference": 33.3, "mean_absolute_difference_as_percent_of_the_mean_size": 6.5, "mean_absolute_difference_in_changes_between_members_as_percent_of_their_mean_size": null}, "optB88-vdW against rev-vdW-DF2": {"on_each_member's_sign": {"agree": 3, "disagree": 0}, "on_each_pair's_order": {"agree": 0, "disagree": 0, "too_close_to_tell": 3}, "mean_difference": -8.33, "mean_absolute_difference_as_percent_of_the_mean_size": 1.6, "mean_absolute_difference_in_changes_between_members_as_percent_of_their_mean_size": null}}}, {"quantity": "the width of the film's window of self-limited growth up to 400 °C, in K (25 for each temperature in it)", "methods_and_checks": ["Our own mean-field simulations of thermal ALD on one face of the film, every 25 °C from 50 to 650 °C, with rate constants from plane-wave DFT: rev-vdW-DF2's structures and vibrations, and each functional's single points. Doses are 10 Pa of the precursor for 2 s and 100 Pa of each co-reactant for 10 s. optB88-vdW is close kin to rev-vdW-DF2, and RPBE has no dispersion, which can give a molecule a false barrier to landing. The model has only the film's own surface and buries free carbon only where a quantity says so, so it can miss the decomposition that ends a real window. It assumes that by-products never return, so that an uphill cycle can run, that a dose of Si or B limits itself, and that just one layer of a compound film can react in a cycle, and mixes freely. It also assumes that H and a co-reactant's own species don't crowd the precursor's, though in DFT's layers they do. Many windows rest on that, so a note gives rev-vdW-DF2's value with shared crowding where it differs. Each cycle has its own list of steps, whose choice can change a carbon-bearing precursor's growth hundreds of times, and decide whether there is any. A full layer can jam, since a step's products need their whole size in it, which can give a false lack of growth. Growth can be very sensitive to those sizes: making one residue 7% smaller cut one cycle's a hundredfold, and giving fragments that differ only in H their own sizes, in place of one, moved some onsets by over 200 K, in several functionals alike. Growth counts as the film's where it's near its composition, the precursor doesn't go on depositing with its residues, and no one foreign solid stays favoured, with over one atom a nm² of its foreign elements on the face, through all the doses (in unlimited growth, the precursor's) of the last cycle, or of most of the last ones where they swing. One usually is after some dose, so a real film may be impure. Growth doesn't count as self-limited where a longer dose of the precursor, or of a co-reactant with Al or Zn, was found to raise the deposit steeply, to several layers. All four functionals put every checked deposition from a halide, a carbonyl or RuO4 too far uphill, by about half of its enthalpy's mean size, so a lack of growth, or etching, may be false even where they agree. This model missed our pass mark against published processes (70% of each outcome right, and temperatures within 50 K, better than guessing their median and 75% in order). So did an earlier version, whose cases guided its changes. It ran at its own doses, on flat faces, and is fitted to no case, but wasn't built blind to any. Growth counted, self-limited or not, at any temperature that the paper tried, unless one foreign solid stayed favoured. The figures are rev-vdW-DF2's. Its new cases are too few for a pass. Of 6 processes that grew the metal, it grew it in 3, but all of those are just old cases with one more dose. In 6 that grew an oxide or a nitride, it grew no metal, but nothing else either. For 7 precursors, its temperatures of decomposition were a mean 219 K from the published ones (42% of the absolute temperature; +162 K with its sign), or 120 K (23%; +40 K) if their carbon can become graphite, against 85 K for guessing their median. Many of the published ones are only upper bounds, and one is disputed. On the old cases, which are no test of the changes, it grew the metal in 19 of the 24 that did (RPBE in 4, and rev-vdW-DF2 in 2 if every adsorbate crowds every other), and wrongly in 3 of the 11 that didn't. It was off by 78 K (16%; +58 K) in 18 lowest reported temperatures of growth, against 47 K for guessing, and by 267 K (50%; +255 K) in 8 of decomposition, or 126 K (24%; +37 K) with graphite, against 86 K. Temperatures outside 50 to 650 °C count as those ends, and without graphite 9 of the 15 precursors didn't decompose below 650 °C. Most of the processes that grew the metal burn the ligands of Ru, Rh or Ir, and none confirms the model's growth from a chloride, or of a silicide or an aluminide. The model also missed our pass mark on published processes for Co, Cu, Ni, Pt, W and four nitrides, with no silicide or aluminide among them. They were listed beforehand, but the model was then changed after runs on closely related cycles, and a few weren't calculated. In rev-vdW-DF2 it grew the metal in 13 of 15 that did (7 if every adsorbate crowds every other, and 4 in RPBE), though two of those were only a Cu precursor's own decomposition. The count stayed at 13 until more of nitrogen's steps were added, which made it 14, but that came after these results had been seen, so the gain is no test. It grew the metal in just 2 of 12 more that had been set aside as poorer tests. It grew a conducting nitride in 2 of 10 that did, and only from 450 °C. Of 28 that gave an oxide, another nitride or nothing, it wrongly grew the conductor in 11 (4 with that crowding), and nothing in 14. With O₂ or O₃ as the only co-reactant, all 12 processes of Co, Cu, Ni and W really gave oxides, but it gave the metal in 7. It was off by a mean 122 K (23% of the absolute temperature; +89 K with its sign) in 11 lowest reported temperatures of growth, most of all on the nitrides, against 79 K for guessing their median. In 11 temperatures of decomposition, many only bounds and none on Cu or Ni, it was off by 264 K (51%; +264 K), or 135 K (26%; +84 K) with graphite, against 66 K. Those figures count as 650 °C the 2 that didn't grow below that, and the 7 that didn't decompose (1 with graphite)."], "members": [{"member": "Ir(100)", "note": "With shared crowding, 25 K. The precursor's own deposition leaves 0 K of rev-vdW-DF2's window if its carbon can also become graphite with no barrier. At 375 °C rev-vdW-DF2 favours solid C after Ir(acac)3, by 0.36 eV an atom. The model keeps such atoms on top, for another dose to remove, so a real film may be less pure, or that solid. The precursor's carbon has no sink in the model's main runs, so any that stays shuts the face, and limits the growth by assumption. A lack of deposition by the precursor alone, or a window's upper end, is therefore no sign that it's stable. In the other limit, if its carbon can also become graphite with no barrier, which may be too easy, the precursor alone first goes on depositing at 250 °C in rev-vdW-DF2. Only bare C atoms and chains become graphite, so any other fragments can jam the face, and delay that by over 100 K. Near or below the simulated amounts of C*, DFT's layers rebuild the face or react, so their saturation is unsure, and a real face may go on reacting.", "rev-vdW-DF2": 75.0, "r²SCAN+rVV10": 50.0, "optB88-vdW": 100.0, "RPBE": 0.0}, {"member": "Ir(111)", "note": "With shared crowding, 0 K. The precursor's own deposition leaves 0 K of rev-vdW-DF2's window if its carbon can also become graphite with no barrier. At 350 °C rev-vdW-DF2 favours solid C after Ir(acac)3, by 0.85 eV an atom. The model keeps such atoms on top, for another dose to remove, so a real film may be less pure, or that solid. The precursor's carbon has no sink in the model's main runs, so any that stays shuts the face, and limits the growth by assumption. A lack of deposition by the precursor alone, or a window's upper end, is therefore no sign that it's stable. In the other limit, if its carbon can also become graphite with no barrier, which may be too easy, the precursor alone first goes on depositing at 225 °C in rev-vdW-DF2. Only bare C atoms and chains become graphite, so any other fragments can jam the face, and delay that by over 100 K. At 225 °C in optB88-vdW the cycles don't settle, but swing, and their mean is given. Such swings need the model's uniform layer, and may not be real. Near or below the simulated amounts of NH*, DFT's layers rebuild the face or react, so their saturation is unsure, and a real face may go on reacting.", "rev-vdW-DF2": 125.0, "r²SCAN+rVV10": 75.0, "optB88-vdW": 100.0, "RPBE": 0.0}, {"member": "Ir(211)", "note": "With shared crowding, 200 K. The precursor's own deposition leaves 0 K of rev-vdW-DF2's window if its carbon can also become graphite with no barrier. At 375 °C rev-vdW-DF2 favours solid C after Ir(acac)3, by 0.63 eV an atom. The model keeps such atoms on top, for another dose to remove, so a real film may be less pure, or that solid. In the model all sites are alike, and each fragment and top has the best place that was found, so on this face every site can act as the step's edge, and the terraces have no paths of their own. The precursor's carbon has no sink in the model's main runs, so any that stays shuts the face, and limits the growth by assumption. A lack of deposition by the precursor alone, or a window's upper end, is therefore no sign that it's stable. In the other limit, if its carbon can also become graphite with no barrier, which may be too easy, the precursor alone first goes on depositing at 250 °C in rev-vdW-DF2. Only bare C atoms and chains become graphite, so any other fragments can jam the face, and delay that by over 100 K.", "rev-vdW-DF2": 100.0, "r²SCAN+rVV10": 50.0, "optB88-vdW": 100.0, "RPBE": 0.0}], "agreement": {"margin": 25.0, "all methods but RPBE": {"on_each_member's_sign": {"agree": 3, "disagree": 0}, "on_each_pair's_order": {"agree": 0, "disagree": 0, "too_close_to_tell": 3}}, "all methods": {"on_each_member's_sign": {"agree": 0, "disagree": 0, "too_close_to_tell": 3}, "on_each_pair's_order": {"agree": 0, "disagree": 0, "too_close_to_tell": 3}}, "r²SCAN+rVV10 against rev-vdW-DF2": {"on_each_member's_sign": {"agree": 3, "disagree": 0}, "on_each_pair's_order": {"agree": 0, "disagree": 0, "too_close_to_tell": 3}, "mean_difference": -41.7, "mean_absolute_difference_as_percent_of_the_mean_size": 41.7, "mean_absolute_difference_in_changes_between_members_as_percent_of_their_mean_size": 50.0}, "optB88-vdW against rev-vdW-DF2": {"on_each_member's_sign": {"agree": 3, "disagree": 0}, "on_each_pair's_order": {"agree": 0, "disagree": 0, "too_close_to_tell": 3}, "mean_difference": 0.0, "mean_absolute_difference_as_percent_of_the_mean_size": 16.7, "mean_absolute_difference_in_changes_between_members_as_percent_of_their_mean_size": 100.0}, "RPBE against rev-vdW-DF2": {"on_each_member's_sign": {"agree": 0, "disagree": 0, "too_close_to_tell": 3}, "on_each_pair's_order": {"agree": 0, "disagree": 0, "too_close_to_tell": 3}, "mean_difference": -100.0, "mean_absolute_difference_as_percent_of_the_mean_size": 100.0, "mean_absolute_difference_in_changes_between_members_as_percent_of_their_mean_size": 100.0}}}]}